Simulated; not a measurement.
{"series": "Adsorption of compounds of Al on amorphous Si₃N₄ with 4.3 NH₂ and 4.3 NH per nm²", "what_changes": "the ligands", "about": "These values are gathered from the members' own records, and the series may have further members that aren't given here. A pair of members is compared in the methods that have both. The methods disagree on it if two put it in opposite orders, each by more than any stated margin, and it's otherwise too close to tell if one is within that margin. Signs are counted likewise. A percentage is null where the mean size is within the margin. Agreement between methods doesn't show that they're right.", "quantities": [{"quantity": "adsorption energy, in eV", "methods_and_checks": ["Plane-wave PAW DFT, with one adsorbate in a periodic slab's cell. A learned potential proposed the poses, r²SCAN+rVV10 relaxed the best, and the other functionals took its lowest structure, which they relaxed again on metals and left as it was elsewhere, so another form may be lower in them. Each value is for the lowest structure found in which the adsorbate stays whole, counted from the clean slab and the free adsorbate, and is negative for binding. A member that reacted in every start, or in effect in its lowest structure, is missing. Reactions weren't searched for and no barrier was calculated, so a member with no remark on a lower product may be only metastable too. Members can also differ in their cell, as each one's coverage shows, and unlike surfaces in their slab's thickness and in how fully they're ended."], "members": [{"member": "AlCl3", "note": "0.9 per nm²; Al bonded to the surface's N at 1.91 Å, hydrogen-bonded; counted from a metastable form of the clean slab; counted from the monomer, though its vapour can be largely dimers; its class is unchecked against measurements", "r²SCAN+rVV10": -2.53, "rev-vdW-DF2": -2.34, "RPBE-D3": -2.34, "HSE06-D3": -2.73, "ωB97M-V": -2.56}, {"member": "AlMe2Cl", "note": "0.9 per nm²; Al bonded to the surface's N at 1.97 Å, hydrogen-bonded; counted from a metastable form of the clean slab; counted from the monomer, though its vapour can be largely dimers; its class is unchecked against measurements", "r²SCAN+rVV10": -1.98, "rev-vdW-DF2": -1.81, "RPBE-D3": -1.81, "HSE06-D3": -2.14, "ωB97M-V": -2.0}, {"member": "AlMe3", "note": "0.9 per nm²; Al bonded to the surface's N at 2.04 Å; counted from a metastable form of the clean slab; counted from the monomer, though its vapour can be largely dimers; its class is unchecked against measurements", "r²SCAN+rVV10": -1.65, "rev-vdW-DF2": -1.46, "RPBE-D3": -1.5, "HSE06-D3": -1.79, "ωB97M-V": -1.66}, {"member": "AlMe2(OiPr)", "note": "0.9 per nm²; Al bonded to the surface's N at 2.02 Å, hydrogen-bonded; counted from a metastable form of the clean slab; counted from the monomer, though its vapour can be largely dimers; its class is unchecked against measurements", "r²SCAN+rVV10": -1.98, "rev-vdW-DF2": -1.76, "RPBE-D3": -1.81, "HSE06-D3": -2.11, "ωB97M-V": -2.0}, {"member": "AlEt3", "note": "0.9 per nm²; Al bonded to the surface's N at 2.01 Å; counted from a metastable form of the clean slab; counted from the monomer, though its vapour can be largely dimers; its class is unchecked against measurements", "r²SCAN+rVV10": -1.79, "rev-vdW-DF2": -1.61, "RPBE-D3": -1.66, "HSE06-D3": -1.94, "ωB97M-V": -1.85}], "agreement": {"margin": 0.05, "all methods": {"on_each_member's_sign": {"agree": 5, "disagree": 0}, "on_each_pair's_order": {"agree": 9, "disagree": 0, "too_close_to_tell": 1}}, "rev-vdW-DF2 against r²SCAN+rVV10": {"on_each_member's_sign": {"agree": 5, "disagree": 0}, "on_each_pair's_order": {"agree": 9, "disagree": 0, "too_close_to_tell": 1}, "mean_difference": 0.19, "mean_absolute_difference_as_percent_of_the_mean_size": 9.6, "mean_absolute_difference_in_changes_between_members_as_percent_of_their_mean_size": 5.6}, "RPBE-D3 against r²SCAN+rVV10": {"on_each_member's_sign": {"agree": 5, "disagree": 0}, "on_each_pair's_order": {"agree": 9, "disagree": 0, "too_close_to_tell": 1}, "mean_difference": 0.162, "mean_absolute_difference_as_percent_of_the_mean_size": 8.2, "mean_absolute_difference_in_changes_between_members_as_percent_of_their_mean_size": 7.2}, "HSE06-D3 against r²SCAN+rVV10": {"on_each_member's_sign": {"agree": 5, "disagree": 0}, "on_each_pair's_order": {"agree": 9, "disagree": 0, "too_close_to_tell": 1}, "mean_difference": -0.156, "mean_absolute_difference_as_percent_of_the_mean_size": 7.9, "mean_absolute_difference_in_changes_between_members_as_percent_of_their_mean_size": 8.2}, "ωB97M-V against r²SCAN+rVV10": {"on_each_member's_sign": {"agree": 5, "disagree": 0}, "on_each_pair's_order": {"agree": 9, "disagree": 0, "too_close_to_tell": 1}, "mean_difference": -0.028, "mean_absolute_difference_as_percent_of_the_mean_size": 1.4, "mean_absolute_difference_in_changes_between_members_as_percent_of_their_mean_size": 5.6}}}]}